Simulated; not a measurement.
{"formula": "TiAt2O7", "space_group": "Cmcm", "property": "orbital make-up of the electronic states", "method": {"name": "r²SCAN, with Löwdin's projections of the states", "program": "our DFT code", "known_error": "In our tests on 61 crystals, our DFT code and VASP agreed within 0.05 eV on a centre and 1 point on a share nine times in ten, but another choice of orbitals often changes a share by 10 to 60% of itself, and typically moves a centre by 0.1 eV, or by 0.3 for an early metal's d and 0.7 for a metal's p."}, "notes": ["Our DFT code projects the states on free atoms' orbitals, made orthogonal by Löwdin's method, and our own script averages over energy, so counts and shares are approximate.", "A shell's centre is the mean energy of the middle 80% of its filled states, over all its element's atoms, and its marks are the means around their 10% and 90% points. Its count includes its share of the bonds, so a formally empty shell has one too.", "What a shell has below the lowest energy that is counted, as in the 2s bands of N, O and F, is left out, so its count can be short.", "Energies are from the valence-band top, and states are counted down to −12 eV. A shell may have gaps between its marks, so its centre is a mean and needn't be a level. Weight in a distant band can pull a mark far out, and the centre too.", "The shares of the highest filled and the lowest empty state are means over any states that are degenerate with them. Those within 0.3 eV can differ, since a flatter band nearby can outweigh that state.", "The rest of the states lies in shells that aren't named, such as most elements' outer s, or in no orbital, as between the atoms. Most metals' empty p shells aren't projected on, so their neighbours' counts and shares take in part of that weight.", "These states are calculated without spin–orbit coupling, which would split At 6p.", "The remaining notes are on the crystal's structure and ground state.", "Nearly all the compounds of At from which the hull is built are copies of like elements' compounds, so a missing competing phase is likelier than usual.", "Spin–orbit coupling, left out unless a result names it, is strong in At. In our r²SCAN tests it raised four astatides' formation energies by 0.2 eV per At atom, lowered KAtF₄'s by as much, and narrowed the astatides' gaps by up to 0.9 eV.", "The gap in r²SCAN is typically 20 to 30% too narrow, by our tests.", "With spin–orbit coupling a gap in r²SCAN is usually too narrow, so it needn't be nearer the real one than the gap without."], "values": {"filled_shells": {"Ti 3d": {"electrons_per_atom": 1.9, "centre_eV": -3.49, "lower_mark_eV": -5.9, "upper_mark_eV": -1.5}, "At 6p": {"electrons_per_atom": 1.9, "centre_eV": -5.35, "lower_mark_eV": -6.6, "upper_mark_eV": -2.1}, "O 2p": {"electrons_per_atom": 4.9, "centre_eV": -2.48, "lower_mark_eV": -5.7, "upper_mark_eV": -0.7}}, "shares_within_0.3_eV_of_the_valence_band_top_percent": {"O 2p": 79, "At 6p": 8, "Ti 3d": 2, "the rest": 12}, "shares_within_0.3_eV_of_the_conduction_band_bottom_percent": {"Ti 3d": 74, "At 6p": 16, "O 2p": 7, "the rest": 3}, "shares_of_the_highest_filled_state_percent": {"O 2p": 79, "At 6p": 8, "the rest": 13}, "shares_of_the_lowest_empty_state_percent": {"Ti 3d": 79, "At 6p": 18, "O 2p": 2, "the rest": 2}}, "structure": {"cell": {"a": 10.209, "b": 7.859, "c": 7.217}, "sites": [["Ti", "4a", 0, 0, 0], ["At", "8g", 0.2372, 0.2592, 0.25], ["O", "4c", 0, 0.0759, 0.25], ["O", "8g", 0.1803, 0.5328, 0.25], ["O", "16h", 0.1368, 0.1737, 0.5471]], "relaxed_in": "r²SCAN", "starting_structure": "a guess, made by putting other elements into another crystal's structure, with its cell estimated from like compounds, by learned potentials and a fit to DFT's volumes"}, "ground_state": {"method": "r²SCAN", "program": "our DFT code", "energy_above_hull_meV_per_atom": 1, "magnetic_order": "none"}, "notes_on_the_results": {"notes": ["The remaining notes are on the crystal's structure and ground state.", "The crystal's relaxation began in space group Cmc2_1 with 20 atoms in the primitive cell, and ended within 0.03 Å of the higher symmetry of space group Cmcm."]}, "run_times": {"this_property": ["Our DFT code, r²SCAN single point with density of states (20 atoms, 4×4×4 k-mesh, 648-point k-mesh for the density of states): 51 s on 16 vCPUs (Intel Xeon)."]}}